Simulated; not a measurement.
{"material": "I-42d CuAlS₂(101) on P-62m CaP(10-10)", "family": "junctions of semiconductors and insulators", "design": {"substrate": "CaP", "film": "CuAlS2", "fit": 1}, "method": "One abrupt interface between two stoichiometric slabs in vacuum, at 0 K, with the film strained to the substrate. Indices are on the axes of each space group's standard setting. Each crystal was relaxed beforehand in r²SCAN+rVV10 in VASP. The learned potential PET-MAD ranked its faces and endings, and with D3 chose the arrangement, and but for magnetic metals and some other magnets set the film's thinning and inner displacements and each slab's far face, which DFT holds as they are. r²SCAN+rVV10 in our DFT code (PAW, 480 eV, dipole correction) relaxed up to 6 Å on each side of the interface, and the same atoms of each slab alone, for up to three pairs of endings. The values are those of the pair with the highest work of separation less the cost of its two cuts, which is the potential's less what the bare slabs gain in DFT. Band edges are those of the unstrained bulk crystals in HSE06, plus any spin–orbit shift from r²SCAN in VASP, lined up by the atoms' potentials in each slab's middle, and followed to the interface along any field there.", "check_against_measurements": {"summary": "The valence offsets were compared with published measurements on 103 pairs, whatever face was measured, and the conduction offsets on 40, many of them derived from measured gaps. They were 0.91 and 0.93 eV off (root mean square). Half of the valence offsets were within 0.38 eV, but 19 missed by over 1 eV, and the worst by 3.9 eV. Sorted afterwards, those with a face that is said to be made neutral by a partly filled plane, or with a warning of a field, did no better than predicting no change, and those with a gap of over 6 eV were about 1.2 eV off. The work and the dipole are unchecked. About a fifth of the library was added after this comparison: most of its magnets, ordered alloys and semimetals, every crystal of over 24 atoms, and those with Pr, Nd or a noble gas.", "properties": {"valence offset": {"bar": "missed, with a mean error in a change of 0.92 eV, against a bar of 0.35 and 1.76 for predicting no change", "least_change_taken_as_resolved": "0.95 eV"}, "conduction offset": {"bar": "missed, with a mean error in a change of 0.70 eV, against a bar of 0.35 and 1.42 for predicting no change", "least_change_taken_as_resolved": "0.95 eV"}}}, "known_limit": "Our DFT code often warns that a k-mesh, which is shifted off Γ, lacks the crystal's symmetry. For 107 bulk crystals with that warning, the HSE06 gaps were within 0.1 eV of VASP's. Its effect on the slabs is untested.", "warnings": ["Nothing tests how far the two crystals would react in time, or whether this interface could be grown. Other faces, endings or oxygen contents can give very different values."], "caution": "Some of these results are doubtful; see the notes after them.", "substrate": {"formula": "CaP", "space_group": "P-62m", "lattice_lengths_A": [7.626, 7.626, 5.704], "face": "(10-10)", "cells_in_the_ending": 1, "outer_planes_before_relaxing": "CaP₂, Ca at 0.3 Å, Ca₂P₂ at 2.4 Å", "on_the_relaxed_bare_face": "each element's outermost atom lies at a depth of 0.0 Å for P and 1.0 Å for Ca", "hse06_gap_eV": 1.03, "r2scan_rvv10_gap_without_spin_orbit_coupling_eV": 0.59, "spin_orbit_coupling_included": false, "bare_ionisation_energy_eV": 4.13, "bare_electron_affinity_eV": 3.1}, "film": {"formula": "CuAlS2", "space_group": "I-42d", "lattice_lengths_A": [5.277, 5.277, 10.446], "face": "(101)", "cells_in_the_ending": 1, "outer_planes_before_relaxing": "S, Al at 0.6 Å, S at 1.1 Å, Al at 1.7 Å", "on_the_relaxed_bare_face": "each element's outermost atom lies at a depth of 0.0 Å for S, 1.1 Å for Al and 2.9 Å for Cu", "note": "The lattice lengths are the unstrained crystal's, and the bare levels the strained film's.", "hse06_gap_eV": 3.14, "r2scan_rvv10_gap_without_spin_orbit_coupling_eV": 2.24, "spin_orbit_coupling_included": true, "bare_ionisation_energy_eV": 6.41, "bare_electron_affinity_eV": 3.28}, "fit": "3 cells of CuAlS₂(101) on 2 of CaP(10-10), with [1-3-1] along [1-213], in 87.0 Å² and 192 atoms; the film is strained by −2.5% and −3.7% in the plane and +3.2% along its normal", "values": {"valence_offset_eV": -1.28, "conduction_offset_eV": 0.83, "work_of_separation_J_per_m2": 1.35, "shortest_distance_across_A": 2.3, "interface_dipole_eV": 1.0, "alignment": "straddling (type I), with the lower conduction edge in CaP and the higher valence edge in CaP"}, "standard_errors": {}, "definitions": {"valence_offset_eV": "The film's valence edge less the substrate's.", "conduction_offset_eV": "The film's conduction edge less the substrate's.", "work_of_separation_J_per_m2": "The energy to part the interface into two relaxed slabs, with the film still strained.", "shortest_distance_across_A": "The shortest distance between an atom of the substrate and one of the film.", "interface_dipole_eV": "How far joining raises the film's levels against the substrate's, from where a common vacuum level puts them."}, "search": ["the learned potential PET-MAD, with D3's dispersion, relaxed 32 placings of 2 pairs of endings, and has a work of separation of 1.36 J/m² for this one", "CaP ends, before relaxing and in one cell of its face, in CaP₂, Ca at 0.3 Å, Ca₂P₂ at 2.4 Å", "CuAlS₂ ends, before relaxing and in one cell of its face, in S, Al at 0.6 Å, S at 1.1 Å, Al at 1.7 Å"], "other_endings": ["in the same DFT with CuAlS₂ ending in Cu, S at 0.6 Å, Cu at 1.2 Å, S at 1.8 Å, which ranks 0.18 J/m² behind: valence offset −1.33 eV, conduction offset +0.78 eV, dipole +0.70 eV and work of separation 1.17 J/m², with a bare ionisation energy of 6.17 eV for CuAlS₂ and Cu–P nearest across (its joined cell's furthest atom, of Cu, moved 1.46 Å; less sure, for states deep in a bare slab's gap, a rearranged joined cell and a rearranged bare slab)"], "bonding": "shortest distance across 2.30 Å (Al–P, the film's atom first); contacts within 1.17 times their covalent radii and 0.7 Å of both atoms' shortest: Al–P 3.4 per nm² at 2.30–2.47 Å, S–Ca 6.9 per nm² at 2.74–2.93 Å", "structure": {"cell_A": [[5.704, 7.626, 0.0], [-5.704, 7.626, 0.0], [0.0, 0.0, 57.6]], "symbols": "Ca P P Ca Ca Ca P P Ca P P Ca Ca P P Ca Ca Ca P P Ca P P Ca Ca P P Ca Ca Ca P P Ca P P Ca Ca P P Ca Ca Ca P P Ca P P Ca Ca P P Ca Ca Ca P P Ca P P Ca Ca P P Ca Ca Ca P P Ca P P Ca Ca P P Ca Ca Ca P P Ca P P Ca Ca P P Ca Ca Ca P P Ca P P Ca Cu S Cu S Al S Al S Cu S Cu S Al S Al S Cu S Cu S Al S Al S Cu S Cu S Al S Al S Cu S Cu S Al S Al S Cu S Cu S Al S Al S Cu S Cu S Al S Al S Cu S Cu S Al S Al S Cu S Cu S Al S Al S Cu S Cu S Al S Al S Cu S Cu S Al S Al S Cu S Cu S Al S Al S", "substrate_atoms": 96, "positions_from_the_learned_potential_A": [[2.85, 5.47, 6.55], [4.59, 7.57, 6.59], [1.1, 7.57, 6.59], [0.0, 2.43, 6.83], [-0.0, 6.14, 8.79], [-2.85, 8.67, 8.72], [-1.73, 11.41, 8.67], [1.73, 3.79, 8.67], [0.0, 2.62, 10.78], [-1.15, 7.63, 10.93], [-4.56, 7.63, 10.93], [2.85, 5.18, 11.09], [-2.85, 8.99, 12.97], [-1.15, 11.44, 13.13], [1.15, 3.81, 13.13], [-0.0, 6.45, 13.3], [-0.0, 2.35, 15.34], [2.85, 4.9, 15.34], [3.97, 7.63, 15.34], [1.73, 7.63, 15.34], [-0.0, 6.45, 17.37], [-1.15, 11.44, 17.54], [1.15, 3.81, 17.54], [-2.85, 8.99, 17.7], [2.85, 5.18, 19.58], [4.56, 7.63, 19.74], [1.15, 7.63, 19.74], [-0.0, 2.64, 19.91], [-0.0, 6.16, 21.94], [-2.85, 8.71, 21.94], [-1.73, 11.44, 21.94], [1.73, 3.81, 21.94], [-0.0, 2.64, 23.97], [-1.15, 7.63, 24.14], [-4.56, 7.63, 24.14], [2.85, 5.18, 24.3], [-2.88, 9.0, 26.14], [-1.16, 11.46, 26.27], [1.15, 3.8, 26.34], [0.03, 6.43, 26.49], [-0.03, 2.39, 28.55], [2.87, 4.94, 28.53], [-1.8, 7.61, 28.42], [-4.03, 7.64, 28.61], [-0.13, 6.69, 30.56], [-0.85, 11.59, 30.28], [1.01, 4.12, 30.6], [-2.77, 9.46, 30.68], [-2.85, 5.47, 6.55], [-1.11, 7.57, 6.59], [-4.6, 7.57, 6.59], [0.0, 10.06, 6.83], [-0.0, 13.77, 8.79], [2.85, 8.67, 8.72], [-1.73, 3.79, 8.67], [1.73, 11.42, 8.67], [0.0, 10.25, 10.78], [4.56, 7.63, 10.93], [1.15, 7.63, 10.93], [-2.85, 5.18, 11.09], [2.85, 8.99, 12.97], [-1.15, 3.81, 13.13], [1.15, 11.44, 13.13], [0.0, 14.08, 13.3], [0.0, 9.98, 15.34], [-2.85, 4.9, 15.34], [-1.73, 7.63, 15.34], [-3.97, 7.63, 15.34], [0.0, 14.08, 17.37], [-1.15, 3.81, 17.54], [1.15, 11.44, 17.54], [2.85, 8.99, 17.7], [-2.85, 5.18, 19.58], [-1.15, 7.63, 19.74], [-4.56, 7.63, 19.74], [0.0, 10.26, 19.91], [0.0, 13.79, 21.94], [2.85, 8.71, 21.94], [-1.73, 3.81, 21.94], [1.73, 11.44, 21.94], [-0.0, 10.26, 23.97], [4.56, 7.63, 24.14], [1.15, 7.63, 24.14], [-2.85, 5.18, 24.3], [2.88, 8.98, 26.18], [-1.15, 3.8, 26.33], [1.15, 11.46, 26.31], [-0.02, 14.09, 26.54], [-0.01, 9.84, 28.33], [-2.87, 4.96, 28.41], [4.04, 7.63, 28.71], [1.81, 7.64, 28.5], [0.15, 14.15, 30.82], [-1.29, 3.99, 30.63], [0.05, 9.81, 31.17], [2.82, 9.13, 30.97], [-0.16, 10.86, 50.42], [1.14, 9.33, 51.05], [2.35, 10.69, 49.79], [-1.29, 7.27, 49.41], [0.56, 8.55, 49.04], [-3.48, 4.67, 48.26], [-1.71, 11.0, 47.65], [0.02, 9.69, 47.13], [1.72, 11.03, 46.44], [-2.23, 7.16, 45.86], [-0.5, 8.5, 45.27], [1.21, 12.25, 44.6], [2.93, 8.48, 44.05], [-1.05, 9.73, 43.44], [0.65, 11.02, 42.8], [2.37, 9.72, 42.25], [-1.63, 8.52, 41.6], [0.09, 12.25, 41.0], [1.82, 8.5, 40.41], [-2.17, 9.71, 39.74], [-0.45, 11.02, 39.19], [1.27, 9.73, 38.57], [3.0, 11.01, 37.97], [-1.0, 7.15, 37.35], [0.74, 8.47, 36.78], [-3.06, 4.69, 36.19], [-1.51, 11.18, 35.44], [0.35, 9.91, 35.08], [2.15, 11.09, 34.36], [-1.87, 7.33, 33.56], [-0.18, 8.81, 33.22], [1.5, 12.62, 32.87], [-0.16, 0.69, 50.42], [-4.56, 6.79, 51.05], [-3.35, 8.15, 49.79], [-1.29, 12.35, 49.41], [0.56, 13.63, 49.04], [-3.48, 9.76, 48.26], [3.99, 8.45, 47.65], [0.02, 14.78, 47.13], [-3.98, 8.49, 46.44], [-2.23, 12.25, 45.86], [-0.5, 13.58, 45.27], [1.21, 2.08, 44.6], [-2.77, 5.94, 44.05], [4.65, 7.19, 43.44], [-5.05, 8.48, 42.8], [-3.33, 7.17, 42.25], [4.08, 5.98, 41.6], [0.09, 2.08, 41.0], [-3.88, 5.96, 40.41], [3.53, 7.17, 39.74], [-0.45, 0.85, 39.19], [-4.44, 7.19, 38.57], [-2.72, 8.48, 37.91], [-1.05, 12.24, 37.42], [0.79, 13.39, 36.81], [-3.21, 9.69, 36.04], [4.06, 8.63, 35.53], [0.14, 14.89, 35.25], [-3.76, 8.26, 34.32], [-2.13, 12.24, 33.5], [-0.19, 13.0, 34.21], [0.91, 1.24, 32.42], [-0.16, 5.78, 50.42], [1.14, 4.24, 51.05], [2.35, 5.61, 49.79], [-1.29, 2.19, 49.41], [0.56, 3.47, 49.04], [2.23, 7.21, 48.26], [-1.71, 5.91, 47.65], [0.02, 4.61, 47.13], [1.72, 5.95, 46.44], [3.47, 9.7, 45.86], [-0.5, 3.42, 45.27], [1.21, 7.17, 44.6], [-2.77, 11.02, 44.05], [-1.05, 4.65, 43.44], [0.65, 5.94, 42.8], [2.37, 4.63, 42.25], [-1.63, 3.44, 41.6], [0.09, 7.16, 41.0], [1.82, 3.42, 40.41], [-2.17, 4.62, 39.74], [-0.45, 5.94, 39.19], [1.27, 4.65, 38.57], [2.95, 5.96, 37.95], [-0.96, 2.12, 37.4], [0.76, 3.44, 36.64], [2.44, 7.13, 36.12], [-1.34, 5.99, 35.37], [0.23, 4.48, 34.62], [1.92, 5.88, 34.31], [3.71, 9.75, 33.63], [-0.18, 3.3, 32.62], [1.49, 7.34, 32.68]], "relaxed_positions_A": [[2.85, 5.47, 6.55], [4.59, 7.57, 6.59], [1.1, 7.57, 6.59], [0.0, 2.43, 6.83], [-0.0, 6.14, 8.79], [-2.85, 8.67, 8.72], [-1.73, 11.41, 8.67], [1.73, 3.79, 8.67], [0.0, 2.62, 10.78], [-1.15, 7.63, 10.93], [-4.56, 7.63, 10.93], [2.85, 5.18, 11.09], [-2.85, 8.99, 12.97], [-1.15, 11.44, 13.13], [1.15, 3.81, 13.13], [0.0, 6.45, 13.3], [0.0, 2.35, 15.34], [2.85, 4.9, 15.34], [3.97, 7.63, 15.34], [1.73, 7.63, 15.34], [0.0, 6.45, 17.37], [-1.15, 11.44, 17.54], [1.15, 3.81, 17.54], [-2.85, 8.99, 17.7], [2.85, 5.18, 19.58], [4.56, 7.63, 19.74], [1.15, 7.63, 19.74], [0.0, 2.64, 19.91], [0.0, 6.16, 21.94], [-2.85, 8.71, 21.94], [-1.73, 11.44, 21.94], [1.73, 3.81, 21.94], [0.0, 2.64, 23.97], [-1.15, 7.63, 24.14], [-4.56, 7.63, 24.14], [2.85, 5.18, 24.3], [-2.88, 8.99, 26.15], [-1.15, 11.47, 26.27], [1.15, 3.8, 26.35], [0.03, 6.45, 26.5], [-0.03, 2.38, 28.56], [2.87, 4.95, 28.53], [-1.79, 7.63, 28.44], [-4.02, 7.65, 28.6], [-0.13, 6.67, 30.57], [-0.88, 11.61, 30.3], [1.02, 4.11, 30.62], [-2.76, 9.44, 30.68], [-2.85, 5.47, 6.55], [-1.11, 7.57, 6.59], [-4.6, 7.57, 6.59], [0.0, 10.06, 6.83], [-0.0, 13.77, 8.79], [2.85, 8.67, 8.72], [-1.73, 3.79, 8.67], [1.73, 11.42, 8.67], [0.0, 10.25, 10.78], [4.56, 7.63, 10.93], [1.15, 7.63, 10.93], [-2.85, 5.18, 11.09], [2.85, 8.99, 12.97], [-1.15, 3.81, 13.13], [1.15, 11.44, 13.13], [0.0, 14.08, 13.3], [0.0, 9.98, 15.34], [-2.85, 4.9, 15.34], [-1.73, 7.63, 15.34], [-3.97, 7.63, 15.34], [0.0, 14.08, 17.37], [-1.15, 3.81, 17.54], [1.15, 11.44, 17.54], [2.85, 8.99, 17.7], [-2.85, 5.18, 19.58], [-1.15, 7.63, 19.74], [-4.56, 7.63, 19.74], [0.0, 10.26, 19.91], [0.0, 13.79, 21.94], [2.85, 8.71, 21.94], [-1.73, 3.81, 21.94], [1.73, 11.44, 21.94], [0.0, 10.26, 23.97], [4.56, 7.63, 24.14], [1.15, 7.63, 24.14], [-2.85, 5.18, 24.3], [2.88, 8.99, 26.18], [-1.14, 3.81, 26.34], [1.14, 11.46, 26.31], [-0.03, 14.1, 26.55], [-0.01, 9.86, 28.35], [-2.87, 4.98, 28.41], [4.03, 7.64, 28.72], [1.8, 7.65, 28.5], [0.14, 14.17, 30.81], [-1.3, 3.98, 30.64], [0.04, 9.83, 31.18], [2.8, 9.13, 30.97], [-0.15, 10.86, 50.44], [1.16, 9.32, 51.07], [2.36, 10.69, 49.82], [-1.27, 7.27, 49.43], [0.58, 8.55, 49.06], [-3.46, 4.67, 48.28], [-1.69, 10.99, 47.68], [0.03, 9.69, 47.15], [1.74, 11.03, 46.47], [-2.22, 7.16, 45.88], [-0.48, 8.5, 45.29], [1.23, 12.25, 44.62], [2.94, 8.47, 44.07], [-1.04, 9.73, 43.46], [0.67, 11.02, 42.82], [2.39, 9.71, 42.28], [-1.61, 8.52, 41.63], [0.1, 12.24, 41.02], [1.84, 8.5, 40.43], [-2.16, 9.7, 39.76], [-0.44, 11.01, 39.21], [1.28, 9.73, 38.6], [3.01, 11.01, 37.98], [-0.99, 7.15, 37.37], [0.74, 8.48, 36.79], [-3.08, 4.68, 36.2], [-1.52, 11.14, 35.47], [0.36, 9.92, 35.09], [2.16, 11.09, 34.35], [-1.85, 7.33, 33.56], [-0.16, 8.8, 33.23], [1.51, 12.63, 32.86], [-0.15, 0.69, 50.44], [-4.55, 6.78, 51.07], [-3.34, 8.15, 49.82], [-1.27, 12.35, 49.43], [0.58, 13.63, 49.06], [-3.46, 9.75, 48.28], [4.01, 8.45, 47.68], [0.03, 14.77, 47.15], [-3.97, 8.49, 46.47], [-2.22, 12.24, 45.88], [-0.48, 13.58, 45.29], [1.23, 2.08, 44.62], [-2.76, 5.93, 44.07], [4.67, 7.18, 43.46], [-5.04, 8.48, 42.82], [-3.32, 7.17, 42.28], [4.09, 5.98, 41.63], [0.1, 2.07, 41.02], [-3.87, 5.95, 40.43], [3.55, 7.16, 39.76], [-0.44, 0.85, 39.21], [-4.42, 7.18, 38.6], [-2.71, 8.48, 37.92], [-1.04, 12.23, 37.43], [0.78, 13.44, 36.84], [-3.22, 9.67, 36.05], [4.06, 8.61, 35.55], [0.14, 14.87, 35.24], [-3.75, 8.24, 34.33], [-2.13, 12.2, 33.53], [-0.19, 12.96, 34.21], [0.91, 1.23, 32.43], [-0.15, 5.77, 50.44], [1.16, 4.24, 51.07], [2.36, 5.61, 49.82], [-1.27, 2.18, 49.43], [0.58, 3.46, 49.06], [2.24, 7.21, 48.28], [-1.69, 5.91, 47.68], [0.03, 4.61, 47.15], [1.74, 5.95, 46.47], [3.49, 9.7, 45.88], [-0.48, 3.41, 45.29], [1.23, 7.16, 44.62], [-2.76, 11.01, 44.07], [-1.04, 4.64, 43.46], [0.67, 5.93, 42.82], [2.39, 4.63, 42.28], [-1.61, 3.43, 41.63], [0.1, 7.16, 41.02], [1.84, 3.41, 40.43], [-2.16, 4.62, 39.76], [-0.44, 5.93, 39.21], [1.28, 4.64, 38.6], [2.96, 5.96, 37.96], [-0.96, 2.11, 37.42], [0.75, 3.44, 36.65], [2.43, 7.12, 36.13], [-1.36, 5.99, 35.37], [0.22, 4.48, 34.63], [1.92, 5.87, 34.31], [3.73, 9.74, 33.64], [-0.19, 3.29, 32.61], [1.5, 7.33, 32.68]], "largest_force_eV_per_A": 0.028}, "notes_on_the_results": {"warnings": ["Alone, the slab of CaP has states deep in its gap, as a face that isn't fully reconstructed does. Its bare levels, the dipole and the work may therefore be far from a real surface's, and so may the line-up where the crystals hardly bond.", "The joined cell has rearranged, moving an atom of P in CaP by 2.0 Å and an atom of Al in CuAlS₂ by 1.3 Å, and another search could end elsewhere.", "Alone, the slab of CaP has rearranged, moving an atom of P by 2.6 Å. Its bare levels are that slab's, and the work is measured against it."]}, "run_times": ["structure search with the learned potential PET-MAD and D3 (192 atoms): 380 s on 16 vCPUs (AMD EPYC).", "r²SCAN+rVV10 potentials and edges of a bulk crystal in our DFT code, 2 runs (8 to 12 atoms): 6 s each on 16 vCPUs (AMD EPYC).", "HSE06 band edges of a bulk crystal in our DFT code, 2 runs (8 to 12 atoms): 13 to 15 s each on 16 vCPUs (AMD EPYC).", "r²SCAN+rVV10 relaxation of a slab in our DFT code, 5 runs (96 to 192 atoms): 61 to 1,002 s each on 16 vCPUs (AMD EPYC, Intel Xeon).", "r²SCAN+rVV10 single point of a slab in our DFT code, 5 runs (96 to 192 atoms): 20 to 335 s each on 16 vCPUs (AMD EPYC, Intel Xeon)."]}